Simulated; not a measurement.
{"subject": "Segregation of H as an interstitial, at charge -1, to the (101) twin boundary of HfO2 (monoclinic)", "series": ["Guests as interstitials at the (101) twin boundary of HfO2 (monoclinic), in which the guest or its charge changes", "H as an interstitial, at charge -1, at the grain boundaries of HfO2 (monoclinic), in which the boundary changes"], "method": "Plane-wave PAW r²SCAN, at a cutoff of 540 eV, with no spin–orbit coupling, zero-point energy or entropy. The periodic cell has 240 sites and one guest for every 0.82 nm² of the boundary, 9.5 Å from its images. Its size is fixed, and its second boundary is 16.9 Å away. The learned potential PET-MAD proposed forms at the boundary from 104 starts, and another from 268 more. r²SCAN relaxed 25 of those forms, mostly the likeliest to be lowest, and then 3 distortions of its lowest. The perfect crystal, in a cell of 240 sites, was searched likewise. Throughout, the perfect crystal included, the guest is an added atom. It may prefer another sort of site, which isn't compared here. A guest beside a vacancy wasn't tried, and a large one may lie lower there. Relaxations ran to 0.015 eV/Å, looser than the program's default, on 2 k-points with a Gaussian smearing of 0.01 eV. Each energy is a single point, with a search for lower electronic states, extrapolated to no smearing. The other cells' meshes are about as dense. The other methods are such single points on r²SCAN's lowest structures, scaled to their own volume of HfO2: HSE06 (510 eV, lengths × 1), DD-PBE0 (510 eV, lengths × 1.001) and PBEsol (510 eV, lengths × 0.9974). DD-PBE0 is the dielectric-dependent hybrid, with 22.0% of exact exchange, from r²SCAN's ε∞ of the crystal. The hybrids' search is the program's lighter one, without its test of stability. The cell's charge is fixed, on a uniform background. No energy or level is corrected for its images, whose effect only partly cancels between sites, and the boundary has no space charge of its own. Levels are one-electron energies, averaged over the k-points and counted from the perfect crystal's valence edge in the same method. Up to four near the gap are listed, if they lie in it or have a fifth of their weight near the guest. Neighbours are an element's atoms up to 1.25 times as far as its nearest. A segregation energy is a form's energy less that of the guest's lowest form in the perfect crystal, so a negative one means that the boundary binds it. For that, the perfect crystal's form was copied to places in the middle of a grain of the same cell and relaxed there, and their mean is the zero. The other methods take one copy, and are corrected by how far that lies from the mean in r²SCAN. Whether the guest would dissolve or precipitate isn't tested.", "known_errors": "In our tests on 5 cases in oxides, twice the area moved the lowest segregation energy by 0.07 eV on average (12% of the mean size, and at most 0.29 eV). Harder searches on other potentials found a form over 0.05 eV lower, in the bulk or at the boundary, in none of 12 random cases.", "lab_check": "Our segregation energies in oxides have no lab check, as we found no usable measurement.", "clean_boundary": {"method": "r²SCAN", "crystal": "monoclinic", "disorientation_deg": 180.0, "energy_J_m2": 0.624, "excess_volume_A": 0.1, "roomiest_hole_radius_A": 2.08, "roomiest_hole_radius_in_the_bulk_A": 2.03, "repeat_in_coincidence_cells": 1, "found_by": "A search of 1,187 trials on interatomic potentials, ranked by the learned PET-MAD, varied the grains' slide, the boundary's number of atoms and its repeat, at the crystal's composition. r²SCAN relaxed the lowest candidates, and this is the lowest of those that ended soundly, or the simplest that ties with it."}, "gap_of_the_perfect_crystal_eV": {"r²SCAN": 4.59, "HSE06": 5.68, "DD-PBE0": 6.15, "PBEsol": 4.0}, "in_the_perfect_crystal": [{"form": "interstitial", "r²SCAN": {"nearest_site_of_the_clean_cell_A": 1.79, "guest_to_neighbours_A": {"Hf": [1.98, 1.99], "O": [2.15, 2.17, 2.17, 2.24, 2.62]}, "guest_Voronoi_volume_A3": 9.7, "largest_move_of_the_host_A": 0.37, "guest_Bader_charge_e": -0.53, "levels": [{"eV": 1.09, "filling": 1.0, "share_on_the_guest": 0.36, "share_within_3.2_A": 0.86}]}}], "in_a_grains_middle": [{"form": "interstitial", "r²SCAN": {"nearest_site_of_the_clean_cell_A": 1.82, "guest_to_neighbours_A": {"Hf": [1.99, 2.0], "O": [2.17, 2.18, 2.18, 2.24, 2.58, 2.68, 2.68]}, "guest_Voronoi_volume_A3": 9.8, "largest_move_of_the_host_A": 0.37, "guest_Bader_charge_e": -0.53, "levels": [{"eV": 0.12, "filling": 1.0, "share_on_the_guest": 0.0, "share_within_3.2_A": 0.16}, {"eV": 1.27, "filling": 1.0, "share_on_the_guest": 0.37, "share_within_3.2_A": 0.86}], "copies_from_their_mean_eV": [-0.02, -0.02, 0.02, 0.02]}, "HSE06": {"levels": [{"eV": 0.14, "filling": 1.0, "share_on_the_guest": 0.0, "share_within_3.2_A": 0.16}, {"eV": 1.48, "filling": 1.0, "share_on_the_guest": 0.39, "share_within_3.2_A": 0.88}]}}], "at_the_boundary": [{"form": "interstitial, 0.3 Å from the plane", "such_places_per_nm2": 4.86, "r²SCAN": {"nearest_site_of_the_clean_cell_A": 1.6, "guest_to_neighbours_A": {"Hf": [2.02, 2.1, 2.21], "O": [2.19, 2.2, 2.29, 2.32, 2.35, 2.54, 2.65]}, "guest_Voronoi_volume_A3": 9.7, "largest_move_of_the_host_A": 0.64, "guest_Bader_charge_e": -0.55, "levels": [{"eV": 0.16, "filling": 1.0, "share_on_the_guest": 0.0, "share_within_3.2_A": 0.14}, {"eV": 0.84, "filling": 1.0, "share_on_the_guest": 0.35, "share_within_3.2_A": 0.84}], "segregation_energy_eV": -0.41}, "HSE06": {"levels": [{"eV": 0.17, "filling": 1.0, "share_on_the_guest": 0.0, "share_within_3.2_A": 0.14}, {"eV": 1.03, "filling": 1.0, "share_on_the_guest": 0.38, "share_within_3.2_A": 0.86}]}}, {"form": "interstitial, 0.9 Å from the plane", "such_places_per_nm2": 4.86, "r²SCAN": {"nearest_site_of_the_clean_cell_A": 1.76, "guest_to_neighbours_A": {"Hf": [2.07, 2.07, 2.55], "O": [2.2, 2.27, 2.36, 2.43, 2.64]}, "guest_Voronoi_volume_A3": 11.0, "largest_move_of_the_host_A": 0.52, "guest_Bader_charge_e": -0.58, "levels": [{"eV": 0.04, "filling": 1.0, "share_on_the_guest": 0.0, "share_within_3.2_A": 0.24}, {"eV": 0.12, "filling": 1.0, "share_on_the_guest": 0.0, "share_within_3.2_A": 0.18}, {"eV": 1.01, "filling": 1.0, "share_on_the_guest": 0.36, "share_within_3.2_A": 0.84}], "segregation_energy_eV": -0.32}}, {"form": "interstitial, 1.6 Å from the plane", "such_places_per_nm2": 4.86, "r²SCAN": {"nearest_site_of_the_clean_cell_A": 1.74, "guest_to_neighbours_A": {"Hf": [1.98, 2.04, 2.08], "O": [2.07, 2.16, 2.2, 2.29, 2.32, 2.34, 2.36]}, "guest_Voronoi_volume_A3": 8.0, "largest_move_of_the_host_A": 0.36, "guest_Bader_charge_e": -0.52, "levels": [{"eV": 0.14, "filling": 1.0, "share_on_the_guest": 0.02, "share_within_3.2_A": 0.23}, {"eV": 1.07, "filling": 1.0, "share_on_the_guest": 0.3, "share_within_3.2_A": 0.82}], "segregation_energy_eV": -0.16}}, {"form": "interstitial, 4.0 Å from the plane", "such_places_per_nm2": 4.86, "r²SCAN": {"nearest_site_of_the_clean_cell_A": 1.89, "guest_to_neighbours_A": {"Hf": [1.98, 1.99], "O": [2.21, 2.22, 2.23, 2.23, 2.52, 2.61]}, "guest_Voronoi_volume_A3": 10.1, "largest_move_of_the_host_A": 0.35, "guest_Bader_charge_e": -0.53, "levels": [{"eV": 0.14, "filling": 1.0, "share_on_the_guest": 0.0, "share_within_3.2_A": 0.11}, {"eV": 1.18, "filling": 1.0, "share_on_the_guest": 0.37, "share_within_3.2_A": 0.86}], "segregation_energy_eV": -0.16}}, {"form": "interstitial, 2.5 Å from the plane", "such_places_per_nm2": 4.86, "r²SCAN": {"nearest_site_of_the_clean_cell_A": 1.8, "guest_to_neighbours_A": {"Hf": [1.95, 2.04], "O": [2.22, 2.27, 2.28, 2.34, 2.45, 2.65]}, "guest_Voronoi_volume_A3": 10.8, "largest_move_of_the_host_A": 0.49, "guest_Bader_charge_e": -0.55, "levels": [{"eV": 0.13, "filling": 1.0, "share_on_the_guest": 0.0, "share_within_3.2_A": 0.13}, {"eV": 1.21, "filling": 1.0, "share_on_the_guest": 0.41, "share_within_3.2_A": 0.87}], "segregation_energy_eV": -0.14}}, {"form": "interstitial, on the plane", "such_places_per_nm2": 4.86, "r²SCAN": {"nearest_site_of_the_clean_cell_A": 1.77, "guest_to_neighbours_A": {"Hf": [1.96, 2.1], "O": [2.12, 2.23, 2.29, 2.36, 2.42, 2.44]}, "guest_Voronoi_volume_A3": 9.9, "largest_move_of_the_host_A": 0.36, "guest_Bader_charge_e": -0.54, "levels": [{"eV": 1.15, "filling": 1.0, "share_on_the_guest": 0.39, "share_within_3.2_A": 0.86}], "segregation_energy_eV": -0.13}}], "lowest_form": {"segregation_energy_eV": {"r²SCAN": -0.41, "HSE06": -0.43, "DD-PBE0": -0.43, "PBEsol": -0.39}, "agreement": "The methods agree on the sign. In r²SCAN, HSE06, DD-PBE0 and PBEsol the boundary binds the guest. They span 0.04 eV, or 9% of the largest."}, "structure": {"about": "The lowest form at the boundary, relaxed in r²SCAN, in Å, from the guest outwards. The boundary is normal to z.", "cell": [[5.182, 7.943, 0.0], [-5.182, 7.943, 0.0], [0.0, 0.0, 33.82]], "atoms": "H 0.00 0.00 0.00; Hf -2.00 0.30 0.08; Hf 0.38 -1.07 1.76; O -1.07 -1.84 0.50; O 1.70 -1.39 -0.10; Hf 0.09 -1.67 -1.45; O -1.05 0.51 1.97; O -1.44 -0.35 -1.78; O -0.96 2.14 0.05; O 1.85 1.31 -1.15; O 1.68 0.54 1.98; Hf 3.05 0.29 0.20; Hf 0.46 2.81 -1.29; Hf -0.04 2.40 2.01; O 1.24 -0.67 -2.84; O 1.31 3.14 0.62; O 1.77 -2.51 2.00; O -3.23 1.41 -1.20; O -0.97 2.37 -2.86; O -0.96 -3.53 -1.28; O -3.79 -0.85 0.00; O -0.91 -1.56 3.45; Hf -2.55 0.78 -3.10; Hf 2.66 0.78 -3.03; O 1.65 -3.43 -1.63; O -0.60 -2.35 -3.41; O -3.56 0.65 2.20; O 3.91 -0.18 -1.63; Hf 2.73 -3.26 0.35; Hf -2.16 -3.71 0.44; Hf -2.09 0.26 3.78; O -0.73 1.81 3.99; O 1.55 2.59 -3.34; O -3.25 -2.57 1.81; O -1.38 3.91 2.07; O 1.66 -1.31 4.13; O 4.23 0.49 1.90; O -1.04 0.33 -4.55; O -0.99 4.46 -1.21; Hf 3.09 0.24 3.74; O -1.29 -4.17 2.23; O 1.27 -4.70 0.59; Hf 0.52 -1.29 -4.73; O 1.25 3.32 3.42; O -3.98 -0.64 -2.86; O 1.66 4.57 -1.53; Hf 0.08 2.15 -4.82; Hf -2.08 -3.74 -3.13; O 1.62 0.55 -5.03; Hf 0.49 -5.16 -1.34; Hf -2.50 -3.18 3.66; O -3.59 -1.36 3.99; Hf 2.67 -3.16 3.69; O 2.00 -2.68 -4.51; O 1.95 1.30 5.10; Hf -2.07 4.20 -3.14; Hf 0.11 -1.77 5.43; O -1.03 -5.73 0.10; O -1.34 -0.36 5.68; O 1.31 -4.67 3.47; Hf 0.52 2.72 5.31; Hf 0.14 -5.65 2.07; O -3.20 -2.67 -4.50; O 4.14 0.33 -4.55; O -3.57 0.54 -5.06; O -3.24 1.27 5.15; O -1.41 3.52 -5.07; O -0.99 -5.58 -2.86; O -1.01 -3.59 5.15; O -0.97 6.32 0.53; Hf 0.14 6.26 -1.41; O 1.53 -5.35 -3.40; O -0.97 -1.72 -6.23; O -0.63 5.61 -3.38; O 1.64 -3.42 5.66; O -1.01 4.36 5.17; Hf -2.08 0.10 -6.52; O 3.85 -0.35 5.67; O -1.42 -4.42 -5.07; O -0.59 1.47 -6.76; O 1.21 -0.71 6.84; O 1.55 -1.51 -6.72; O 1.17 3.24 -6.19; Hf 0.55 6.84 1.93; Hf 3.10 0.10 -6.51; O -0.96 2.29 6.84; O -0.93 6.38 3.47; O 1.65 4.53 5.64; O -0.68 -6.21 4.01; Hf 0.52 -5.24 5.33; Hf -2.50 0.67 7.03; Hf 2.68 0.67 7.01; Hf 0.06 -5.79 -4.84; Hf -2.52 -3.33 -6.41; Hf 2.66 -3.34 -6.41; O -3.63 -1.51 -6.72; O -0.59 -2.45 7.37; O 1.16 -4.70 -6.20; O 1.57 2.49 7.33; O -3.95 -0.74 6.83; Hf 0.50 6.65 -4.72; O 2.00 1.20 -7.87; Hf 0.10 6.17 5.44; Hf -2.06 -3.83 7.12; Hf 0.07 -1.95 -8.19; Hf -2.06 4.10 7.13; Hf 0.51 2.56 -8.09; O -3.18 1.20 -7.87; O -1.42 -0.57 -8.44; O -1.02 0.23 8.53; O -1.05 -3.77 -7.91; Hf 0.53 -1.38 8.71; O -0.97 6.22 -6.23; O -0.96 -5.65 6.85; O -1.04 4.17 -7.91; Hf 0.09 2.05 8.80; O 2.00 -2.77 8.50; O 1.64 0.45 9.04; O -0.60 5.50 7.37; O 3.77 -0.57 -8.44; O 1.62 -3.55 -8.41; O 1.57 -5.46 7.35; O -0.60 -6.47 -6.77; O 4.15 0.23 8.52; O -3.18 -2.77 8.49; O 1.62 4.39 -8.41; O 1.17 -0.85 -9.55; O -3.55 0.44 9.03; Hf 0.51 -5.38 -8.10; O -1.38 3.44 9.06; O -0.97 2.13 -9.60; Hf -2.52 0.52 -9.78; Hf 2.66 0.52 -9.77; Hf 0.07 6.00 -8.19; O -1.39 -4.50 9.06; O -4.01 -0.85 -9.55; O -0.96 -1.82 10.22; O -0.61 -2.61 -10.11; O 1.55 2.34 -10.08; Hf 0.08 -5.89 8.81; Hf -2.06 0.00 10.50; O 1.20 3.12 10.18; O -0.60 1.39 10.73; Hf -2.08 3.95 -9.88; Hf -2.08 -3.99 -9.88; Hf 0.53 6.56 8.71; O 1.57 -1.62 10.71; Hf 3.12 0.00 10.49; O -3.63 2.34 -10.09; Hf -2.51 -3.44 10.39; O -0.97 -5.82 -9.60; Hf 2.67 -3.44 10.39; O 1.20 -4.82 10.18; O -1.05 0.08 -11.28; O -3.62 -1.62 10.71; O -0.60 5.34 -10.11; Hf 0.51 -1.54 -11.46; Hf 0.07 1.90 -11.57; O 1.98 -2.92 -11.24; O 1.61 0.29 -11.77; O -0.96 6.12 10.22; O 4.13 0.08 -11.28; O -3.20 -2.92 -11.24; O 1.99 1.05 11.87; O -3.57 0.29 -11.77; Hf 0.52 2.45 12.08; O -1.36 3.33 -11.80; O -3.20 1.05 11.87; Hf 0.08 -2.06 12.19; O -1.34 -0.62 12.42; O -1.04 -3.88 11.90; O -0.60 -6.55 10.73; O -1.04 4.06 11.90; O -1.36 -4.61 -11.80; O 3.84 -0.62 12.42; O 1.62 -3.67 12.40; Hf 0.07 -6.04 -11.57; O -0.96 -1.97 -12.95; Hf 0.51 6.41 -11.46; O 1.62 4.27 12.40; Hf 0.52 -5.50 12.08; O 1.25 2.90 -12.92; Hf -2.08 -0.16 -13.24; Hf 0.08 5.89 12.19; O -0.71 1.33 -13.47; Hf 3.10 -0.16 -13.24; O 1.26 -1.07 13.54; O 1.56 -1.75 -13.45; O -0.96 2.01 13.57; Hf -2.51 -3.59 -13.15; Hf 2.67 -3.59 -13.15; O 1.25 -5.04 -12.92; Hf -2.50 0.39 13.77; Hf 2.68 0.39 13.77; O -3.62 -1.75 -13.45; O -3.92 -1.07 13.54; O -0.96 5.97 -12.95; O 1.57 2.22 14.07; O -0.71 -2.63 14.09; Hf -2.07 3.82 13.86; Hf -2.07 -4.12 13.86; O -3.61 2.22 14.07; O 1.86 0.79 -14.69; O -0.96 -5.93 13.57; O -0.71 -6.61 -13.47; Hf 0.49 2.32 -14.86; O -0.71 5.31 14.09; O -3.32 0.79 -14.69; Hf 0.10 -2.18 -14.97; O -1.31 -0.74 -15.10; O -1.08 -3.93 -14.78; O -1.08 4.02 -14.78; O -1.08 0.05 15.40; Hf 0.49 -1.65 15.48; O 1.53 -3.80 -15.03; O 3.87 -0.74 -15.10; O 1.53 4.14 -15.03; Hf 0.10 1.80 15.58; O 1.54 0.18 15.66; O 1.86 -3.18 15.31; Hf 0.49 -5.62 -14.86; O 4.10 0.05 15.40; Hf 0.10 5.76 -14.97; O -3.65 0.18 15.66; O -1.30 3.24 15.72; O 1.86 4.76 15.31; O -0.75 1.52 -16.29; O -1.30 -4.70 15.72; O 1.64 -1.62 -16.41; Hf -2.42 0.34 -16.47; Hf 2.76 0.34 -16.47; Hf 0.49 6.30 15.48; Hf 0.10 -6.15 15.58; O -3.55 -1.62 -16.41; O 1.64 2.35 -16.79; O -0.75 -2.45 -16.91; Hf -2.42 -3.63 -16.73; O -3.54 2.35 -16.79; Hf 2.76 -3.63 -16.73; O -0.75 -6.43 -16.29; O -0.75 5.49 -16.91"}, "run_times": ["relaxations with the learned potential PET-MAD, which propose the guest's sites, 2 runs (240 atoms): 890 to 1,315 s each on 16 vCPUs (AMD EPYC, Intel Xeon).", "r²SCAN relaxation, 49 runs (240 to 241 atoms): 183 to 1,880 s each on 16 vCPUs (AMD EPYC, AMD EPYC 9755, Intel Xeon, Intel Xeon 6975P-C).", "r²SCAN single point, with a search for lower electronic states, in the DFT code (240 atoms): 31 s on one H200.", "drawing starts for a learned potential, 2 runs (240 atoms): 8 to 14 s each on 4 vCPUs (AMD EPYC, Intel Xeon).", "relaxations with a learned potential, and not DFT, 2 runs (241 atoms): 23 to 46 s each on one shared H100.", "r²SCAN relaxation, 22 runs (240 to 241 atoms): 15 to 67 s each on one H100.", "r²SCAN single point, with a search for lower electronic states, in the DFT code, 9 runs (241 atoms): 29 to 41 s each on one H100.", "r²SCAN single point, with a search for lower electronic states, in the DFT code, 3 runs (240 to 241 atoms): 706 to 1,122 s each on 16 vCPUs (AMD EPYC).", "r²SCAN band edges of the perfect crystal (12 atoms): 5 s on 16 vCPUs (AMD EPYC).", "HSE06 stresses of the perfect crystal, for its lattice, in the DFT code (12 atoms): 42 s on 16 vCPUs (AMD EPYC).", "HSE06 single point, with a search for lower electronic states, in the DFT code, 2 runs (241 atoms): 80 to 82 s each on one H100.", "HSE06 single point, with a search for lower electronic states, in the DFT code (240 atoms): 78 s on one H200.", "HSE06 band edges of the perfect crystal (12 atoms): 14 s on 16 vCPUs (AMD EPYC).", "r²SCAN electronic permittivity of the perfect crystal (12 atoms): 29 s on 16 vCPUs (AMD EPYC).", "DD-PBE0 stresses of the perfect crystal, for its lattice, in the DFT code (12 atoms): 34 s on 16 vCPUs (AMD EPYC).", "DD-PBE0 single point, with a search for lower electronic states, in the DFT code, 2 runs (241 atoms): 93 to 96 s each on one H100.", "DD-PBE0 single point, with a search for lower electronic states, in the DFT code (240 atoms): 88 s on one H200.", "DD-PBE0 band edges of the perfect crystal (12 atoms): 16 s on 16 vCPUs (AMD EPYC).", "PBEsol stresses of the perfect crystal, for its lattice, in the DFT code (12 atoms): 10 s on 16 vCPUs (AMD EPYC).", "PBEsol single point, with a search for lower electronic states, in the DFT code, 2 runs (241 atoms): 21 to 26 s each on one H100.", "PBEsol single point, with a search for lower electronic states, in the DFT code (240 atoms): 18 s on one H200.", "PBEsol band edges of the perfect crystal (12 atoms): 4 s on 16 vCPUs (AMD EPYC)."]}